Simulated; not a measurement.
{"property": "how strain changes a point defect's energies", "host": "rock-salt MgO", "formula": "MgO", "defect": "P on a site of O", "symbol": "P_O", "method": "Plane-wave PAW DFT, in a supercell of 160 sites with one k-point away from Γ, Gaussian smearing of 0.01 eV and no symmetry, at 0 K and without vibrations, dispersion or spin–orbit coupling. Each charge starts from its own lowest site, structure and spin, which a search of many sites, rebonded shapes and random moves had found in r²SCAN and HSE06, without strain. HSE06 relaxed the atoms to 0.005 eV/Å without strain, and to 0.01 at each strain of the series. DD-r²SCAN and r²SCAN each moved the atoms again, without strain. Each method has its own lattice and elastic constants, and its cutoff's middle is 510 eV in HSE06, 570 eV in DD-r²SCAN and 570 eV in r²SCAN. DD-r²SCAN is a dielectric-dependent global hybrid on r²SCAN, whose 33.3% of exact exchange is the inverse of r²SCAN's optical permittivity. G₀W₀ gives only the slope of the host's gap, on r²SCAN's orbitals and lattice and among 6×6×6 k-points. Each relaxed cell was searched for lower electronic states, with an open shell's net spin held. A strained one starts from the unstrained structure and magnetic order, so another form may come lower under strain. Dipoles come from the stress less the perfect supercell's, averaged over the defect's own symmetry. Charged formation energies have Kumagai and Oba's correction, with r²SCAN's static permittivity and its slope in the strain. Their dipoles take the band edge's own slope, in place of the program's estimated offset.", "known_error": "Against measurements, and as a share of their mean size, HSE06 missed the volumes of 12 dopants in Si, Ge, GaAs and diamond by 20% on average, the pressure shifts of 16 levels in Si, Ge, GaAs and InP by 19%, and the traceless dipoles of 6 defects in Si and diamond by 26%, with every clear sign right. Most of those levels' shifts are largely the band's own. No other host was checked, and so no oxide or nitride.", "definitions": "Strain and stress are positive in tension. The conventional cell's a lies along x and its b in the plane of x and y, and tensors are listed as xx, yy, zz, yz, xz and xy. The elastic dipole is minus the formation energy's slope in the strain, with the atoms' chemical potentials fixed. The relaxation volume is that energy's slope in the pressure, where 1 Å³ is 6.24 meV/GPa. It's the crystal's change of volume at a fixed number of sites. An atom's listed neighbours are only its nearest, and may leave out bonds that are over about a tenth longer. A charged defect's values depend on where its electrons go, and have the Fermi level tied to the valence band's top unless they name the conduction band. Where a strain splits either edge, dipoles and slopes take its mean, while the series takes the highest valence state and the lowest conduction one. Under biaxial strain the crystal is a film on the named plane with a free face, and under uniaxial stress a bar along the named direction with free sides, both by linear elasticity. Slopes are for the printed orientation under each equivalent plane or direction. The series takes at each sign the one that lowers the energy most, as if the defect could turn. Each charge is oriented and turned by itself, so the difference of two charges' printed slopes needn't be a level's.", "notes": ["By the search it can also take the charge +3 and +5, at which it wasn't strained.", "All the methods share a supercell and k-point that needn't have the host's symmetry. Where an unpaired electron has nearly equal orbitals to choose from, that can pick one or turn the dipole."], "host_crystal": {"space_group": "Fm-3m", "a_b_c_Å": {"HSE06": [4.202, 4.202, 4.202], "DD-r²SCAN": [4.166, 4.166, 4.166], "r²SCAN": [4.204, 4.204, 4.204]}, "volume_per_atom_Å3": {"HSE06": 9.27, "DD-r²SCAN": 9.04, "r²SCAN": 9.29}, "bulk_modulus_GPa": {"HSE06": 167, "DD-r²SCAN": 181, "r²SCAN": 167}, "elastic_constants_in_HSE06_GPa": {"C11": 306, "C12": 97, "C44": 155}, "band_gap_eV": {"HSE06": 6.55, "DD-r²SCAN": 8.94, "r²SCAN": 5.69}, "gap_under_pressure_meV_per_GPa": {"HSE06": 64.5, "DD-r²SCAN": 64.7, "r²SCAN": 61.2, "G₀W₀": 73.0}, "dipole_to_add_per_unit_charge_for_the_conduction_band_in_HSE06_eV": [10.8, 10.8, 10.8, 0.0, 0.0, 0.0]}, "states": [{"charge": 1, "net_spin_μB": 2, "structure_in_HSE06": {"point_group_within_0.04_Å": "-3m", "in_words": "One P has 6 Mg at 2.35 Å, and lies on a site of O, which in the perfect crystal has 6 neighbours at a mean 2.10 Å. The largest moments, in μB, are 1.06 on P.", "nearest_atoms_Å": ["P 0.00 0.00 0.00", "Mg -2.35 -0.04 -0.05", "Mg 0.04 2.35 0.04", "Mg -0.04 -0.04 -2.35", "Mg 0.04 0.04 2.35", "Mg -0.04 -2.35 -0.04", "Mg 2.35 0.04 0.05"]}, "Bader_charges_and_volumes_in_HSE06": "P -1.09 e and 20.6 Å³; the perfect host's Mg +1.74 e and 4.5 Å³; the perfect host's O -1.74 e and 14.1 Å³", "elastic_dipole_eV": {"HSE06": [19.6, 19.6, 19.6, 3.3, 3.3, 3.3], "DD-r²SCAN": [20.9, 20.9, 20.9, 3.5, 3.5, 3.5], "r²SCAN": [20.0, 20.0, 20.0, 3.2, 3.2, 3.2]}, "relaxation_volume_Å3": {"HSE06": 18.8, "DD-r²SCAN": 18.5, "r²SCAN": 19.2}, "relaxation_volume_with_the_Fermi_level_at_the_conduction_band_Å3": {"HSE06": 29.1, "DD-r²SCAN": 28.9, "r²SCAN": 29.0}, "slopes_of_the_formation_energy": {"meV_per_%_of_biaxial_strain": {"(0 0 1), (0 1 0), (1 0 0)": {"HSE06": -267, "DD-r²SCAN": -293, "r²SCAN": -278}}, "meV_per_%_of_strain_under_uniaxial_stress": {"[1 1 0], [0 1 1], [1 0 1]": {"HSE06": -162, "DD-r²SCAN": -174, "r²SCAN": -166}, "[1 -1 0], [1 0 -1], [0 1 -1]": {"HSE06": -93, "DD-r²SCAN": -101, "r²SCAN": -98}}}}, {"charge": 0, "net_spin_μB": 1, "structure_in_HSE06": {"point_group_within_0.04_Å": "-3m", "in_words": "One P has 6 Mg at 2.31 Å, and lies on a site of O, which in the perfect crystal has 6 neighbours at a mean 2.10 Å. The largest moments, in μB, are 0.54 on P.", "nearest_atoms_Å": ["P 0.00 0.00 0.00", "Mg 2.31 0.04 0.04", "Mg -2.31 -0.04 -0.04", "Mg 0.04 2.31 -0.04", "Mg 0.04 -0.04 2.31", "Mg -0.04 0.04 -2.31", "Mg -0.04 -2.31 0.04"]}, "Bader_charges_and_volumes_in_HSE06": "P -1.67 e and 22.0 Å³", "elastic_dipole_eV": {"HSE06": [21.5, 21.5, 21.5, -2.7, 2.7, 2.7], "DD-r²SCAN": [23.1, 23.1, 23.1, -2.8, 2.8, 2.8], "r²SCAN": [21.7, 21.7, 21.7, -2.7, 2.7, 2.7]}, "relaxation_volume_Å3": {"HSE06": 20.7, "DD-r²SCAN": 20.5, "r²SCAN": 20.9}, "slopes_of_the_formation_energy": {"meV_per_%_of_biaxial_strain": {"(0 0 1), (0 1 0), (1 0 0)": {"HSE06": -294, "DD-r²SCAN": -324, "r²SCAN": -301}}, "meV_per_%_of_strain_under_uniaxial_stress": {"[1 1 0], [1 0 1], [0 1 -1]": {"HSE06": -168, "DD-r²SCAN": -182, "r²SCAN": -172}, "[1 -1 0], [1 0 -1], [0 1 1]": {"HSE06": -112, "DD-r²SCAN": -122, "r²SCAN": -114}}}}, {"charge": -1, "net_spin_μB": 0, "structure_in_HSE06": {"point_group_within_0.1_Å": "m-3m", "in_words": "One P has 6 Mg at 2.27 Å, and lies on a site of O, which in the perfect crystal has 6 neighbours at a mean 2.10 Å.", "nearest_atoms_Å": ["P 0.00 0.00 0.00", "Mg 0.00 2.27 0.00", "Mg 0.00 0.00 2.27", "Mg -2.27 0.00 0.00", "Mg 0.00 0.00 -2.27", "Mg 0.00 -2.27 0.00", "Mg 2.27 0.00 0.00"]}, "Bader_charges_and_volumes_in_HSE06": "P -2.29 e and 23.5 Å³", "elastic_dipole_eV": {"HSE06": [25.8, 25.8, 25.8, 0.0, 0.0, 0.0], "DD-r²SCAN": [27.7, 27.7, 27.7, 0.0, 0.0, 0.0], "r²SCAN": [25.8, 25.8, 25.8, 0.0, 0.0, 0.0]}, "relaxation_volume_Å3": {"HSE06": 24.8, "DD-r²SCAN": 24.6, "r²SCAN": 24.8}, "relaxation_volume_with_the_Fermi_level_at_the_conduction_band_Å3": {"HSE06": 14.5, "DD-r²SCAN": 14.2, "r²SCAN": 15.0}, "slopes_of_the_formation_energy": {"meV_per_%_of_biaxial_strain": {"(0 0 1), (0 1 0), (1 0 0)": {"HSE06": -352, "DD-r²SCAN": -388, "r²SCAN": -358}}, "meV_per_%_of_strain_under_uniaxial_stress": {"[1 1 0], [1 -1 0], [1 0 -1], [0 1 1], [1 0 1], [0 1 -1]": {"HSE06": -168, "DD-r²SCAN": -182, "r²SCAN": -170}}}}], "levels": [{"transition": "(+1/0)", "above_the_valence_band_eV": {"HSE06": 2.17, "DD-r²SCAN": 3.26, "r²SCAN": 1.5}, "growth_of_its_distance_from_the_valence_band_meV_per_GPa": {"HSE06": 12, "DD-r²SCAN": 12, "r²SCAN": 10}, "growth_of_its_distance_from_the_conduction_band_meV_per_GPa": {"HSE06": 53, "DD-r²SCAN": 52, "r²SCAN": 51}}, {"transition": "(0/-1)", "above_the_valence_band_eV": {"HSE06": 3.14, "DD-r²SCAN": 4.39, "r²SCAN": 2.49}, "growth_of_its_distance_from_the_valence_band_meV_per_GPa": {"HSE06": 26, "DD-r²SCAN": 25, "r²SCAN": 24}, "growth_of_its_distance_from_the_conduction_band_meV_per_GPa": {"HSE06": 39, "DD-r²SCAN": 39, "r²SCAN": 37}}], "agreement_of_the_methods": "Each of the defect's volumes and slopes has 3 methods. Of the 17 that aren't close to zero, they agree on every sign, and their range is a median 7% of the largest size. They agree on the order of the charges' volumes.", "series_in_HSE06": {"hydrostatic_pressure": {"volume_change_%": [-1.5, 0.0, 1.5], "pressure_GPa": [2.59, 0.0, -2.42], "band_gap_eV": [6.718, 6.554, 6.395], "charge_+1": {"change_in_formation_energy_meV": [297, 0, -289], "the_same_at_the_conduction_band_meV": [460, 0, -448], "mean_distance_from_P_to_its_6_nearest_Mg_Å": [2.336, 2.349, 2.362]}, "charge_0": {"change_in_formation_energy_meV": [327, 0, -319], "mean_distance_from_P_to_its_6_nearest_Mg_Å": [2.296, 2.308, 2.321]}, "charge_-1": {"change_in_formation_energy_meV": [392, 0, -383], "mean_distance_from_P_to_its_6_nearest_Mg_Å": [2.256, 2.267, 2.279]}, "(+1/0)_above_the_valence_band_eV": [2.196, 2.166, 2.135], "(0/-1)_above_the_valence_band_eV": [3.208, 3.144, 3.08]}, "biaxial_strain_on_(0 0 1)_unless_another_is_named": {"strain_%": [-2.0, -1.0, 0.0, 1.0, 2.0], "stress_GPa": [-7.76, -3.63, 0.0, 3.2, 6.02], "volume_change_per_unit_strain": 1.36, "band_gap_eV": [6.792, 6.671, 6.554, 6.392, 6.232], "rise_of_the_valence_top_beyond_its_mean_slope_meV": [51, 29, 0, 15, 28], "charge_+1": {"change_in_formation_energy_meV": [631, 305, 0, -238, -457], "the_same_at_the_conduction_band_meV": [868, 422, 0, -401, -779], "mean_distance_from_P_to_its_6_nearest_Mg_Å": [2.326, 2.338, 2.349, 2.361, 2.374]}, "charge_0": {"change_in_formation_energy_meV": [634, 305, 0, -281, -538], "mean_distance_from_P_to_its_6_nearest_Mg_Å": [2.286, 2.297, 2.308, 2.32, 2.331]}, "charge_-1": {"change_in_formation_energy_meV": [694, 333, 0, -356, -692], "mean_distance_from_P_to_its_6_nearest_Mg_Å": [2.246, 2.257, 2.267, 2.278, 2.288]}, "(+1/0)_above_the_valence_band_eV": [2.169, 2.165, 2.166, 2.123, 2.084], "(0/-1)_above_the_valence_band_eV": [3.204, 3.172, 3.144, 3.068, 2.99]}, "uniaxial_stress_along_[1 1 0]_unless_another_is_named": {"strain_%": [-1.0, 0.0, 1.0], "stress_GPa": [-3.36, 0.0, 3.15], "volume_change_per_unit_strain": 0.65, "band_gap_eV": [6.59, 6.554, 6.438], "rise_of_the_valence_top_beyond_its_mean_slope_meV": [33, 0, 45], "charge_+1": {"direction": ["[1 -1 0]", null, "[1 1 0]"], "change_in_formation_energy_meV": [122, 0, -114], "the_same_at_the_conduction_band_meV": [158, 0, -230], "mean_distance_from_P_to_its_6_nearest_Mg_Å": [2.344, 2.349, 2.355]}, "charge_0": {"direction": ["[1 -1 0]", null, "[1 1 0]"], "change_in_formation_energy_meV": [106, 0, -170], "mean_distance_from_P_to_its_6_nearest_Mg_Å": [2.303, 2.308, 2.314]}, "charge_-1": {"change_in_formation_energy_meV": [136, 0, -212], "mean_distance_from_P_to_its_6_nearest_Mg_Å": [2.262, 2.267, 2.272]}, "(+1/0)_above_the_valence_band_eV": [2.149, 2.166, 2.109], "(0/-1)_above_the_valence_band_eV": [3.174, 3.144, 3.102]}}, "run_times": ["HSE06 relaxation and search for lower states of the perfect supercell, in the DFT code (160 atoms): 27 s on one H100.", "HSE06 relaxation and search for lower states, in the DFT code, 3 runs (160 atoms): 33 to 35 s each on one H200.", "HSE06 relaxations and searches for lower states under strain of the perfect supercell, in the DFT code (160 atoms): 40 s on one H100.", "HSE06 relaxations and searches for lower states under strain of the perfect supercell, in the DFT code, 3 runs (160 atoms): 38 to 82 s each on one H200.", "HSE06 relaxations and searches for lower states under strain, in the DFT code, 3 runs (160 atoms): 149 to 190 s each on one H200.", "DD-r²SCAN relaxation and search for lower states of the perfect supercell, in the DFT code (160 atoms): 33 s on one H200.", "DD-r²SCAN relaxation and search for lower states, in the DFT code, 3 runs (160 atoms): 40 to 56 s each on one H200.", "r²SCAN relaxation and search for lower states of the perfect supercell, in the DFT code (160 atoms): 104 s on 8 vCPUs (AMD EPYC).", "r²SCAN relaxation and search for lower states, in the DFT code, 3 runs (160 atoms): 139 to 321 s each on 8 vCPUs (AMD EPYC)."]}